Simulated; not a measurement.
{"property": "how strain changes a point defect's energies", "host": "silicon", "formula": "Si", "defect": "As on a site of Si paired with In on a site of Si", "symbol": "As_Si–In_Si", "method": "Plane-wave PAW DFT, in a supercell of 256 sites with one k-point away from Γ, Gaussian smearing of 0.01 eV and no symmetry, at 0 K and without vibrations, dispersion or spin–orbit coupling. Each charge starts from its own lowest site, structure and spin, which a search of many sites, rebonded shapes and random moves had found in r²SCAN and HSE06, without strain and with an older build. HSE06 relaxed the atoms to 0.005 eV/Å without strain, and to 0.01 at each strain of the series. DD-r²SCAN and r²SCAN each moved the atoms again, without strain. Each method has its own lattice and elastic constants, and its cutoff's middle is 390 eV in HSE06, 450 eV in DD-r²SCAN and 450 eV in r²SCAN. DD-r²SCAN is a dielectric-dependent global hybrid on r²SCAN, whose 8.5% of exact exchange is the inverse of r²SCAN's optical permittivity. G₀W₀ gives only the slope of the host's gap, on r²SCAN's orbitals and lattice and among 6×6×6 k-points, and warned that its gap or screening isn't converged. Each relaxed cell was searched for lower electronic states. A strained one starts from the unstrained structure and magnetic order, so another form may come lower under strain. Dipoles come from the stress less the perfect supercell's, averaged over the defect's own symmetry.", "known_error": "Against measurements, and as a share of their mean size, HSE06 missed the volumes of 12 dopants in Si, Ge, GaAs and diamond by 20% on average, the pressure shifts of 16 levels in Si, Ge, GaAs and InP by 19%, and the traceless dipoles of 6 defects in Si and diamond by 26%, with every clear sign right. Most of those levels' shifts are largely the band's own. No other host was checked, and so no oxide or nitride.", "definitions": "Strain and stress are positive in tension. The conventional cell's a lies along x and its b in the plane of x and y, and tensors are listed as xx, yy, zz, yz, xz and xy. The elastic dipole is minus the formation energy's slope in the strain, with the atoms' chemical potentials fixed. The relaxation volume is that energy's slope in the pressure, where 1 Å³ is 6.24 meV/GPa. It's the crystal's change of volume at a fixed number of sites. An atom's listed neighbours are only its nearest, and may leave out bonds that are over about a tenth longer. Under biaxial strain the crystal is a film on the named plane with a free face, and under uniaxial stress a bar along the named direction with free sides, both by linear elasticity. Slopes are for the printed orientation under each equivalent plane or direction. The series takes at each sign the one that lowers the energy most, as if the defect could turn.", "notes": [], "host_crystal": {"space_group": "Fd-3m", "a_b_c_Å": {"HSE06": [5.439, 5.439, 5.439], "DD-r²SCAN": [5.438, 5.438, 5.438], "r²SCAN": [5.444, 5.444, 5.444]}, "volume_per_atom_Å3": {"HSE06": 20.11, "DD-r²SCAN": 20.1, "r²SCAN": 20.17}, "bulk_modulus_GPa": {"HSE06": 98, "DD-r²SCAN": 99, "r²SCAN": 97}, "elastic_constants_in_HSE06_GPa": {"C11": 169, "C12": 63, "C44": 81}, "band_gap_eV": {"HSE06": 1.14, "DD-r²SCAN": 1.13, "r²SCAN": 0.77}, "gap_under_pressure_meV_per_GPa": {"HSE06": -17.8, "DD-r²SCAN": -17.0, "r²SCAN": -17.7, "G₀W₀": -15.4}}, "states": [{"charge": 0, "net_spin_μB": 0, "structure_in_HSE06": {"point_group_within_0.04_Å": "3m", "in_words": "One In has 3 Si at 2.51 Å and 1 As at 2.62 Å, and lies on a site of Si, which in the perfect crystal has 4 neighbours at a mean 2.35 Å. One As has 3 Si at 2.38 Å and 1 In at 2.62 Å, and lies on a site of Si, which in the perfect crystal has 4 neighbours at a mean 2.35 Å.", "nearest_atoms_Å": ["As -0.76 0.76 0.76", "In 0.76 -0.76 -0.76", "Si 0.69 2.09 2.09", "Si -2.09 2.09 -0.69", "Si -2.09 -0.69 2.09", "Si -0.80 -2.15 -2.15", "Si 2.15 0.80 -2.15", "Si 2.15 -2.15 0.80"]}, "Bader_charges_and_volumes_in_HSE06": "In +0.40 e and 23.0 Å³; As -1.23 e and 28.3 Å³", "elastic_dipole_eV": {"HSE06": [8.3, 8.3, 8.3, -0.2, 0.2, 0.2], "DD-r²SCAN": [8.3, 8.3, 8.3, -0.2, 0.2, 0.2], "r²SCAN": [8.2, 8.2, 8.2, -0.2, 0.2, 0.2]}, "relaxation_volume_Å3": {"HSE06": 13.6, "DD-r²SCAN": 13.4, "r²SCAN": 13.6}, "slopes_of_the_formation_energy": {"meV_per_%_of_biaxial_strain": {"(0 0 1), (0 1 0), (1 0 0)": {"HSE06": -105, "DD-r²SCAN": -105, "r²SCAN": -104}}, "meV_per_%_of_strain_under_uniaxial_stress": {"[1 1 0], [1 0 1], [0 1 -1]": {"HSE06": -51, "DD-r²SCAN": -51, "r²SCAN": -51}, "[1 -1 0], [1 0 -1], [0 1 1]": {"HSE06": -47, "DD-r²SCAN": -47, "r²SCAN": -47}}}}], "agreement_of_the_methods": "Each of the defect's volumes and slopes has 3 methods. Of the 4 that aren't close to zero, they agree on every sign, and their range is a median 1% of the largest size.", "series_in_HSE06": {"hydrostatic_pressure": {"volume_change_%": [-1.5, 0.0, 1.5], "pressure_GPa": [1.52, 0.0, -1.42], "band_gap_eV": [1.109, 1.136, 1.162], "charge_0": {"change_in_formation_energy_meV": [126, 0, -124], "mean_distance_from_In_to_its_3_nearest_Si_Å": [2.497, 2.508, 2.519], "mean_distance_from_As_to_its_3_nearest_Si_Å": [2.371, 2.383, 2.395]}}, "biaxial_strain_on_(0 0 1)_unless_another_is_named": {"strain_%": [-2.0, -1.0, 0.0, 1.0, 2.0], "stress_GPa": [-3.92, -1.9, 0.0, 1.8, 3.49], "volume_change_per_unit_strain": 1.26, "band_gap_eV": [0.89, 1.015, 1.136, 0.965, 0.799], "charge_0": {"change_in_formation_energy_meV": [205, 104, 0, -106, -213], "mean_distance_from_In_to_its_3_nearest_Si_Å": [2.49, 2.499, 2.508, 2.517, 2.526], "mean_distance_from_As_to_its_3_nearest_Si_Å": [2.364, 2.373, 2.383, 2.393, 2.403]}}, "uniaxial_stress_along_[1 1 0]_unless_another_is_named": {"strain_%": [-1.0, 0.0, 1.0], "stress_GPa": [-1.76, 0.0, 1.7], "volume_change_per_unit_strain": 0.59, "band_gap_eV": [1.027, 1.136, 1.048], "charge_0": {"direction": ["[1 -1 0]", null, "[1 1 0]"], "change_in_formation_energy_meV": [46, 0, -52], "mean_distance_from_In_to_its_3_nearest_Si_Å": [2.505, 2.508, 2.513], "mean_distance_from_As_to_its_3_nearest_Si_Å": [2.38, 2.383, 2.389]}}}, "run_times": ["HSE06 relaxation and search for lower states of the perfect supercell, in the DFT code (256 atoms): 30 s on one H200.", "HSE06 relaxation and search for lower states, in the DFT code (256 atoms): 2,622 s on 16 vCPUs (Intel Xeon).", "HSE06 relaxations and searches for lower states under strain of the perfect supercell, in the DFT code, 2 runs (256 atoms): 59 to 105 s each on one H100.", "HSE06 relaxations and searches for lower states under strain of the perfect supercell, in the DFT code, 2 runs (256 atoms): 61 to 65 s each on one H200.", "HSE06 relaxations and searches for lower states under strain, in the DFT code (256 atoms): 287 s on one H100.", "DD-r²SCAN relaxation and search for lower states of the perfect supercell, in the DFT code (256 atoms): 47 s on one H200.", "DD-r²SCAN relaxation and search for lower states, in the DFT code (256 atoms): 54 s on one H100.", "r²SCAN relaxation and search for lower states of the perfect supercell, in the DFT code (256 atoms): 158 s on 16 vCPUs (AMD EPYC).", "r²SCAN relaxation and search for lower states, in the DFT code (256 atoms): 502 s on 16 vCPUs (Intel Xeon)."]}